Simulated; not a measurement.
{"material": "I-4 Cu₂ZnSnS₄(100) on Cmcm Ta₃N₅(110)", "family": "junctions of semiconductors and insulators", "design": {"substrate": "Ta3N5", "film": "Cu2ZnSnS4", "fit": 1}, "method": "One abrupt interface between two stoichiometric slabs in vacuum, at 0 K, with the film strained to the substrate. Indices are on the axes of each space group's standard setting. Each crystal was relaxed beforehand in r²SCAN+rVV10 in VASP. The learned potential PET-MAD ranked its faces and endings, and with D3 chose the arrangement, and but for magnetic metals and some other magnets set the film's thinning and inner displacements and each slab's far face, which DFT holds as they are. r²SCAN+rVV10 in our DFT code (PAW, 480 eV, dipole correction) relaxed up to 6 Å on each side of the interface, and the same atoms of each slab alone, for up to three pairs of endings. The values are those of the pair with the highest work of separation less the cost of its two cuts, which is the potential's less what the bare slabs gain in DFT. Band edges are those of the unstrained bulk crystals in HSE06, plus any spin–orbit shift from r²SCAN in VASP, lined up by the atoms' potentials in each slab's middle, and followed to the interface along any field there.", "check_against_measurements": {"summary": "The valence offsets were compared with published measurements on 103 pairs, whatever face was measured, and the conduction offsets on 40, many of them derived from measured gaps. They were 0.91 and 0.93 eV off (root mean square). Half of the valence offsets were within 0.38 eV, but 19 missed by over 1 eV, and the worst by 3.9 eV. Sorted afterwards, those with a face that is said to be made neutral by a partly filled plane, or with a warning of a field, did no better than predicting no change, and those with a gap of over 6 eV were about 1.2 eV off. The work and the dipole are unchecked. About a fifth of the library was added after this comparison: most of its magnets, ordered alloys and semimetals, every crystal of over 24 atoms, and those with Pr, Nd or a noble gas.", "properties": {"valence offset": {"bar": "missed, with a mean error in a change of 0.92 eV, against a bar of 0.35 and 1.76 for predicting no change", "least_change_taken_as_resolved": "0.95 eV"}, "conduction offset": {"bar": "missed, with a mean error in a change of 0.70 eV, against a bar of 0.35 and 1.42 for predicting no change", "least_change_taken_as_resolved": "0.95 eV"}}}, "warnings": ["Nothing tests how far the two crystals would react in time, or whether this interface could be grown. Other faces, endings or oxygen contents can give very different values."], "caution": "Some of these results are doubtful; see the notes after them.", "substrate": {"formula": "Ta3N5", "space_group": "Cmcm", "lattice_lengths_A": [3.874, 10.24, 10.272], "face": "(110)", "cells_in_the_ending": 1, "outer_planes_before_relaxing": "N₃, Ta₃ at 0.6 Å, N₂ at 0.9 Å, N₂ at 1.3 Å", "on_the_relaxed_bare_face": "each element's outermost atom lies at a depth of 0.0 Å for N and 0.5 Å for Ta", "hse06_gap_eV": 2.24, "r2scan_rvv10_gap_without_spin_orbit_coupling_eV": 1.58, "spin_orbit_coupling_included": true, "bare_ionisation_energy_eV": 6.24, "bare_electron_affinity_eV": 4.01}, "film": {"formula": "Cu2ZnSnS4", "space_group": "I-4", "lattice_lengths_A": [5.396, 5.396, 10.769], "face": "(100)", "cells_in_the_ending": 1, "outer_planes_before_relaxing": "S₂, Cu₂ZnSn at 1.4 Å, S₄ at 2.8 Å (the cut goes through a plane of S₄, and leaves it partly filled, with S₂)", "on_the_relaxed_bare_face": "each element's outermost atom lies at a depth of 0.0 Å for S, 1.2 Å for Sn, 1.4 Å for Zn and 1.6 Å for Cu", "note": "The lattice lengths are the unstrained crystal's, and the bare levels the strained film's.", "hse06_gap_eV": 1.33, "r2scan_rvv10_gap_without_spin_orbit_coupling_eV": 0.49, "spin_orbit_coupling_included": true, "bare_ionisation_energy_eV": 5.64, "bare_electron_affinity_eV": 4.31}, "fit": "1 cell of Cu₂ZnSnS₄(100) on 1 of Ta₃N₅(110), with [010] along [1-10], in 56.2 Å² and 184 atoms; the film is strained by +1.5% and −4.6% in the plane and +2.2% along its normal", "values": {"valence_offset_eV": 1.28, "conduction_offset_eV": 0.37, "work_of_separation_J_per_m2": 0.77, "shortest_distance_across_A": 1.72, "interface_dipole_eV": 0.67, "alignment": "staggered (type II), with the lower conduction edge in Ta₃N₅ and the higher valence edge in Cu₂ZnSnS₄"}, "standard_errors": {"work_of_separation_J_per_m2": 0.01, "valence_offset_eV": 0.2, "conduction_offset_eV": 0.2, "interface_dipole_eV": 0.27, "shortest_distance_across_A": 0.01}, "definitions": {"valence_offset_eV": "The film's valence edge less the substrate's.", "conduction_offset_eV": "The film's conduction edge less the substrate's.", "work_of_separation_J_per_m2": "The energy to part the interface into two relaxed slabs, with the film still strained.", "shortest_distance_across_A": "The shortest distance between an atom of the substrate and one of the film.", "interface_dipole_eV": "How far joining raises the film's levels against the substrate's, from where a common vacuum level puts them.", "standard_errors": "Rough allowances for tied endings, a field in a slab, charge in r²SCAN's bands or a semimetal's gap on the k-mesh. They aren't statistical, and leave out the method's own error."}, "search": ["the learned potential PET-MAD, with D3's dispersion, relaxed 32 placings of 2 pairs of endings, and has a work of separation of 0.89 J/m² for this one", "Ta₃N₅ ends, before relaxing and in one cell of its face, in N₃, Ta₃ at 0.6 Å, N₂ at 0.9 Å, N₂ at 1.3 Å", "Cu₂ZnSnS₄ ends, before relaxing and in one cell of its face, in S₂, Cu₂ZnSn at 1.4 Å, S₄ at 2.8 Å (the cut goes through a plane of S₄, and leaves it partly filled, with S₂)"], "other_endings": ["in the same DFT with Cu₂ZnSnS₄ ending in another arrangement of the same planes, which ranks 0.01 J/m² behind: valence offset +0.88 eV, conduction offset −0.02 eV, dipole +1.21 eV and work of separation 0.74 J/m², with a bare ionisation energy of 6.57 eV for Cu₂ZnSnS₄ and S–N nearest across (its joined cell's furthest atom, of S, moved 3.03 Å; less sure, for a rearranged joined cell)", "another pair of endings ties with the first, in this ranking or in the potential's alone, so its values could have come first"], "bonding": "shortest distance across 1.72 Å (S–N, the film's atom first); contacts within 1.17 times their covalent radii and 0.7 Å of both atoms' shortest: S–N 1.8 per nm² at 1.72 Å, Cu–N 1.8 per nm² at 1.94 Å, S–Ta 1.8 per nm² at 2.38 Å", "structure": {"cell_A": [[5.474, 0.0, 0.0], [0.0, 10.272, 0.0], [0.0, 0.0, 64.0]], "symbols": "N N N Ta Ta Ta N N N N Ta Ta Ta N N N N N N Ta Ta Ta N N N N Ta Ta Ta N N N N N N Ta Ta Ta N N N N Ta Ta Ta N N N N N N Ta Ta Ta N N N N Ta Ta Ta N N N N N N Ta Ta Ta N N N N Ta Ta Ta N N N N N N Ta Ta Ta N N N N Ta Ta Ta N N N N N N Ta Ta Ta N N N N Ta Ta Ta N N N S S Cu Cu Zn Sn S S S S Cu Cu Zn Sn S S S S Cu Cu Zn Sn S S S S Cu Cu Zn Sn S S S S Cu Cu Zn Sn S S S S Cu Cu Zn Sn S S S S Cu Cu Zn Sn S S S S Cu Cu Zn Sn S S S S Cu Cu Zn Sn S S", "substrate_atoms": 112, "positions_from_the_learned_potential_A": [[0.02, 9.51, 7.16], [0.02, 5.9, 7.16], [0.72, 2.57, 7.46], [0.86, 7.7, 7.7], [1.36, 4.5, 7.88], [1.37, 0.64, 7.88], [2.43, 9.01, 8.0], [2.42, 6.4, 8.0], [3.3, 1.21, 8.36], [3.3, 3.93, 8.36], [4.07, 5.76, 8.64], [4.07, 9.65, 8.64], [4.64, 2.57, 8.92], [5.16, 7.7, 9.19], [0.37, 0.75, 9.45], [0.37, 4.38, 9.45], [3.91, 9.51, 10.75], [3.91, 5.9, 10.75], [4.57, 2.57, 11.01], [4.96, 7.7, 11.21], [0.09, 4.53, 11.44], [0.09, 0.61, 11.44], [0.92, 9.05, 11.79], [0.92, 6.36, 11.79], [1.83, 1.22, 12.06], [1.83, 3.91, 12.06], [2.66, 5.75, 12.37], [2.66, 9.66, 12.37], [3.27, 2.57, 12.6], [3.65, 7.7, 12.75], [4.33, 0.76, 13.01], [4.33, 4.38, 13.01], [2.53, 9.52, 14.4], [2.53, 5.89, 14.4], [3.21, 2.57, 14.66], [3.6, 7.7, 14.8], [4.2, 4.52, 15.03], [4.2, 0.62, 15.03], [5.03, 9.05, 15.34], [5.03, 6.36, 15.34], [0.46, 1.22, 15.68], [0.46, 3.91, 15.68], [1.29, 5.75, 16.0], [1.29, 9.66, 16.0], [1.89, 2.57, 16.23], [2.28, 7.7, 16.37], [2.96, 0.76, 16.63], [2.96, 4.38, 16.63], [1.16, 9.52, 18.02], [1.16, 5.89, 18.02], [1.84, 2.57, 18.28], [2.23, 7.7, 18.42], [2.83, 4.52, 18.65], [2.83, 0.62, 18.65], [3.66, 9.05, 18.97], [3.66, 6.36, 18.97], [4.56, 1.22, 19.31], [4.56, 3.91, 19.31], [5.39, 5.75, 19.62], [5.39, 9.66, 19.62], [0.52, 2.57, 19.85], [0.91, 7.7, 20.0], [1.59, 0.76, 20.25], [1.59, 4.38, 20.25], [5.26, 9.52, 21.64], [5.26, 5.89, 21.64], [0.47, 2.57, 21.9], [0.86, 7.7, 22.05], [1.46, 4.52, 22.28], [1.46, 0.62, 22.28], [2.29, 9.05, 22.59], [2.29, 6.36, 22.59], [3.19, 1.22, 22.93], [3.19, 3.91, 22.93], [4.02, 5.75, 23.24], [4.02, 9.66, 23.24], [4.63, 2.57, 23.47], [5.01, 7.7, 23.62], [0.22, 0.76, 23.88], [0.22, 4.38, 23.88], [3.89, 9.52, 25.27], [3.89, 5.89, 25.27], [4.58, 2.57, 25.53], [4.96, 7.7, 25.67], [0.09, 4.52, 25.9], [0.09, 0.62, 25.9], [0.92, 9.05, 26.23], [0.92, 6.35, 26.22], [1.82, 1.22, 26.53], [1.82, 3.92, 26.51], [2.66, 5.76, 26.85], [2.64, 9.65, 26.88], [3.26, 2.57, 27.02], [3.66, 7.68, 27.25], [4.31, 0.78, 27.5], [4.32, 4.38, 27.52], [2.48, 9.48, 28.9], [2.46, 5.89, 28.89], [3.1, 2.56, 29.06], [3.68, 7.76, 29.3], [4.18, 4.54, 29.57], [4.17, 0.59, 29.52], [5.07, 9.08, 29.6], [4.95, 6.34, 30.05], [0.38, 1.27, 30.15], [0.42, 3.9, 30.17], [1.37, 5.67, 30.45], [1.29, 9.76, 30.55], [1.95, 2.55, 30.55], [2.23, 7.79, 30.89], [2.83, 0.83, 31.17], [2.87, 4.27, 31.13], [4.4, 7.42, 56.73], [2.86, 8.89, 56.84], [1.32, 3.57, 54.86], [3.27, 10.26, 55.19], [0.99, 8.18, 55.44], [3.14, 5.43, 55.59], [2.48, 1.83, 54.2], [5.11, 9.55, 54.12], [5.03, 4.56, 54.1], [2.26, 7.01, 53.9], [3.74, 8.31, 52.77], [0.92, 5.69, 52.64], [3.79, 3.18, 52.74], [1.0, 0.6, 52.66], [5.1, 7.08, 51.38], [2.28, 4.35, 51.37], [2.45, 9.52, 51.27], [5.04, 1.93, 51.24], [0.98, 3.15, 49.94], [3.72, 0.59, 49.94], [0.98, 8.29, 49.94], [3.72, 5.72, 49.94], [2.39, 1.92, 48.63], [5.01, 9.52, 48.6], [5.16, 4.39, 48.52], [2.3, 7.06, 48.49], [3.71, 8.29, 47.18], [0.98, 5.72, 47.18], [3.72, 3.16, 47.18], [0.98, 0.58, 47.19], [5.13, 7.06, 45.88], [2.27, 4.38, 45.85], [2.42, 9.52, 45.76], [5.04, 1.92, 45.73], [0.98, 3.15, 44.42], [3.72, 0.59, 44.43], [0.98, 8.29, 44.42], [3.72, 5.72, 44.43], [2.39, 1.92, 43.12], [5.01, 9.52, 43.09], [5.16, 4.39, 43.0], [2.3, 7.06, 42.97], [3.71, 8.29, 41.67], [0.98, 5.72, 41.67], [3.72, 3.16, 41.67], [0.98, 0.58, 41.67], [5.13, 7.06, 40.36], [2.27, 4.38, 40.33], [2.42, 9.52, 40.24], [5.04, 1.92, 40.21], [0.98, 3.15, 38.91], [3.72, 0.59, 38.91], [0.98, 8.29, 38.91], [3.72, 5.72, 38.91], [2.36, 1.92, 37.59], [5.04, 9.56, 37.58], [5.15, 4.35, 37.51], [2.29, 7.04, 37.48], [3.73, 8.28, 36.23], [0.99, 5.71, 36.18], [3.65, 3.19, 36.14], [0.96, 0.62, 36.07], [4.95, 6.85, 34.99], [2.41, 4.56, 34.73], [2.55, 9.56, 34.79], [4.84, 1.84, 34.63], [0.74, 3.4, 34.12], [3.42, 0.15, 32.88], [0.96, 8.1, 33.94], [4.26, 5.16, 33.05], [5.47, 9.54, 32.54], [2.29, 6.92, 32.37]], "relaxed_positions_A": [[0.02, 9.51, 7.16], [0.02, 5.9, 7.16], [0.72, 2.57, 7.46], [0.86, 7.7, 7.7], [1.36, 4.5, 7.88], [1.37, 0.64, 7.88], [2.43, 9.01, 8.0], [2.42, 6.4, 8.0], [3.3, 1.21, 8.36], [3.3, 3.93, 8.36], [4.07, 5.76, 8.64], [4.07, 9.65, 8.64], [4.64, 2.57, 8.92], [5.16, 7.7, 9.19], [0.37, 0.75, 9.45], [0.37, 4.38, 9.45], [3.91, 9.51, 10.75], [3.91, 5.9, 10.75], [4.57, 2.57, 11.01], [4.96, 7.7, 11.21], [0.09, 4.53, 11.44], [0.09, 0.61, 11.44], [0.92, 9.05, 11.79], [0.92, 6.36, 11.79], [1.83, 1.22, 12.06], [1.83, 3.91, 12.06], [2.66, 5.75, 12.37], [2.66, 9.66, 12.37], [3.27, 2.57, 12.6], [3.65, 7.7, 12.75], [4.33, 0.76, 13.01], [4.33, 4.38, 13.01], [2.53, 9.52, 14.4], [2.53, 5.89, 14.4], [3.21, 2.57, 14.66], [3.6, 7.7, 14.8], [4.2, 4.52, 15.03], [4.2, 0.62, 15.03], [5.03, 9.05, 15.34], [5.03, 6.36, 15.34], [0.46, 1.22, 15.68], [0.46, 3.91, 15.68], [1.29, 5.75, 16.0], [1.29, 9.66, 16.0], [1.89, 2.57, 16.23], [2.28, 7.7, 16.37], [2.96, 0.76, 16.63], [2.96, 4.38, 16.63], [1.16, 9.52, 18.02], [1.16, 5.89, 18.02], [1.84, 2.57, 18.28], [2.23, 7.7, 18.42], [2.83, 4.52, 18.65], [2.83, 0.62, 18.65], [3.66, 9.05, 18.97], [3.66, 6.36, 18.97], [4.56, 1.22, 19.31], [4.56, 3.91, 19.31], [5.39, 5.75, 19.62], [5.39, 9.66, 19.62], [0.52, 2.57, 19.85], [0.91, 7.7, 20.0], [1.59, 0.76, 20.25], [1.59, 4.38, 20.25], [5.26, 9.52, 21.64], [5.26, 5.89, 21.64], [0.47, 2.57, 21.9], [0.86, 7.7, 22.05], [1.46, 4.52, 22.28], [1.46, 0.62, 22.28], [2.29, 9.05, 22.59], [2.29, 6.36, 22.59], [3.19, 1.22, 22.93], [3.19, 3.91, 22.93], [4.02, 5.75, 23.24], [4.02, 9.66, 23.24], [4.63, 2.57, 23.47], [5.01, 7.7, 23.62], [0.22, 0.76, 23.88], [0.22, 4.38, 23.88], [3.89, 9.52, 25.27], [3.89, 5.89, 25.27], [4.58, 2.57, 25.53], [4.96, 7.7, 25.67], [0.09, 4.52, 25.9], [0.09, 0.62, 25.9], [0.92, 9.05, 26.22], [0.92, 6.36, 26.22], [1.82, 1.21, 26.54], [1.82, 3.91, 26.51], [2.66, 5.75, 26.86], [2.64, 9.64, 26.88], [3.24, 2.57, 27.03], [3.64, 7.68, 27.25], [4.3, 0.76, 27.49], [4.32, 4.38, 27.52], [2.49, 9.47, 28.9], [2.47, 5.88, 28.89], [3.12, 2.54, 29.05], [3.67, 7.74, 29.3], [4.2, 4.53, 29.56], [4.16, 0.57, 29.51], [5.08, 9.06, 29.6], [4.98, 6.33, 30.03], [0.39, 1.25, 30.13], [0.44, 3.89, 30.12], [1.38, 5.66, 30.47], [1.26, 9.77, 30.55], [1.98, 2.56, 30.55], [2.26, 7.77, 30.9], [2.86, 0.82, 31.15], [2.88, 4.27, 31.12], [4.46, 7.45, 56.79], [2.92, 8.92, 56.91], [1.37, 3.6, 54.93], [3.32, 10.29, 55.26], [1.05, 8.21, 55.51], [3.2, 5.46, 55.65], [2.54, 1.86, 54.27], [5.16, 9.58, 54.19], [5.08, 4.59, 54.17], [2.32, 7.04, 53.96], [3.79, 8.34, 52.84], [0.98, 5.72, 52.71], [3.85, 3.21, 52.81], [1.06, 0.63, 52.73], [5.16, 7.11, 51.44], [2.34, 4.38, 51.43], [2.51, 9.55, 51.34], [5.1, 1.97, 51.31], [1.04, 3.18, 50.01], [3.77, 0.62, 50.01], [1.04, 8.32, 50.01], [3.77, 5.75, 50.01], [2.45, 1.95, 48.7], [5.06, 9.55, 48.67], [5.22, 4.42, 48.59], [2.36, 7.09, 48.56], [3.77, 8.32, 47.25], [1.04, 5.75, 47.25], [3.78, 3.19, 47.25], [1.04, 0.61, 47.25], [5.19, 7.09, 45.94], [2.33, 4.41, 45.91], [2.48, 9.55, 45.83], [5.1, 1.95, 45.8], [1.04, 3.18, 44.49], [3.77, 0.62, 44.49], [1.04, 8.32, 44.49], [3.77, 5.75, 44.49], [2.45, 1.95, 43.18], [5.06, 9.55, 43.15], [5.22, 4.42, 43.07], [2.36, 7.09, 43.04], [3.77, 8.32, 41.73], [1.04, 5.75, 41.73], [3.78, 3.19, 41.73], [1.04, 0.61, 41.74], [5.19, 7.09, 40.43], [2.33, 4.41, 40.4], [2.48, 9.55, 40.31], [5.1, 1.95, 40.28], [1.04, 3.18, 38.98], [3.77, 0.62, 38.98], [1.04, 8.32, 38.97], [3.77, 5.75, 38.98], [2.42, 1.95, 37.65], [5.1, 9.59, 37.64], [5.2, 4.37, 37.57], [2.33, 7.06, 37.54], [3.77, 8.32, 36.31], [1.05, 5.67, 36.23], [3.71, 3.2, 36.21], [1.01, 0.65, 36.14], [5.04, 6.92, 35.08], [2.51, 4.6, 34.79], [2.63, 9.62, 34.85], [4.91, 1.87, 34.68], [0.83, 3.43, 34.23], [3.43, 0.15, 32.88], [1.06, 8.16, 34.0], [4.4, 5.3, 33.2], [5.48, 9.5, 32.56], [2.32, 6.93, 32.4]], "largest_force_eV_per_A": 0.041}, "notes_on_the_results": {"known_limit": "Our DFT code often warns that a k-mesh, which is shifted off Γ, lacks the crystal's symmetry. For 107 bulk crystals with that warning, the HSE06 gaps were within 0.1 eV of VASP's. Its effect on the slabs is untested. ", "warnings": ["Cu₂ZnSnS₄'s bare levels, and so the dipole, are those of its partly filled plane, and may be far from a real surface's. So may the line-up, where the crystals hardly bond."]}, "run_times": ["structure search with the learned potential PET-MAD and D3 (184 atoms): 598 s on 16 vCPUs (AMD EPYC).", "r²SCAN+rVV10 potentials and edges of a bulk crystal in our DFT code, 2 runs (8 to 16 atoms): 6 to 14 s each on 16 vCPUs (AMD EPYC).", "HSE06 band edges of a bulk crystal in our DFT code, 2 runs (8 to 16 atoms): 13 to 19 s each on 16 vCPUs (AMD EPYC).", "r²SCAN+rVV10 relaxation of a slab in our DFT code, 5 runs (72 to 184 atoms): 66 to 1,262 s each on 16 vCPUs (AMD EPYC).", "r²SCAN+rVV10 single point of a slab in our DFT code, 5 runs (72 to 184 atoms): 50 to 350 s each on 16 vCPUs (AMD EPYC, Intel Xeon)."]}